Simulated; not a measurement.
{"formula": "Rh4Al21", "space_group": "Cmce", "property": "orbital make-up of the electronic states", "method": {"name": "r²SCAN, with Löwdin's projections of the states", "program": "our DFT code", "known_error": "In our tests on 61 crystals, our DFT code and VASP agreed within 0.05 eV on a centre and 1 point on a share nine times in ten, but another choice of orbitals often changes a share by 10 to 60% of itself, and typically moves a centre by 0.1 eV, or by 0.3 for an early metal's d and 0.7 for a metal's p."}, "notes": ["Our DFT code projects the states on free atoms' orbitals, made orthogonal by Löwdin's method, and our own script averages over energy, so counts and shares are approximate.", "A shell's centre is the mean energy of the middle 80% of its filled states, over all its element's atoms, and its marks are the means around their 10% and 90% points. Its count includes its share of the bonds, so a formally empty shell has one too.", "Energies are from the Fermi level, and states are counted down to −12 eV, or −17 for Al 3p. A shell may have gaps between its marks, so its centre is a mean and needn't be a level. Weight in a distant band can pull a mark far out, and the centre too.", "Densities of states are of both spins, and are converged to about 5%, except beside narrow peaks and in dips. Those at the Fermi level are averaged over about 0.1 eV, so beside a steep edge they take in its tail.", "The rest of the states lies in shells that aren't named, such as most elements' outer s, or in no orbital, as between the atoms. Most metals' empty p shells aren't projected on, so their neighbours' counts and shares take in part of that weight."], "structure": {"cell": {"a": 40.429, "b": 6.372, "c": 6.383}, "sites": [["Rh", "8d", 0.0598, 0, 0], ["Rh", "8d", 0.1803, 0, 0], ["Al", "4a", 0, 0, 0], ["Al", "8d", 0.1195, 0, 0], ["Al", "8d", 0.2412, 0, 0], ["Al", "16g", 0.0344, 0.1534, 0.3465], ["Al", "16g", 0.0849, 0.1541, 0.6543], ["Al", "16g", 0.1529, 0.1525, 0.6524], ["Al", "16g", 0.2029, 0.1536, 0.3465]], "relaxed_in": "r²SCAN", "starting_structure": "a guess, made by putting other elements into another crystal's structure, and relaxing or resizing it with learned potentials"}, "values": {"filled_shells": {"Rh 4d": {"electrons_per_atom": 8.5, "centre_eV": -3.8, "lower_mark_eV": -5.5, "upper_mark_eV": -1.9}, "Al 3p": {"electrons_per_atom": 2.1, "centre_eV": -3.95, "lower_mark_eV": -8.2, "upper_mark_eV": -0.9}}, "states_at_the_fermi_level_per_eV_per_atom": 0.22, "mean_states_per_eV_per_atom_in_ranges_from_the_fermi_level": {"−1.5 to 0 eV": 0.32, "−0.3 to 0 eV": 0.23, "0 to 0.3 eV": 0.23, "0 to 1.5 eV": 0.28}, "shares_at_the_fermi_level_percent": {"Al 3p": 62, "Rh 4d": 10, "the rest": 28}, "states_at_the_fermi_level_per_eV_per_atom_of_its_element": {"Rh 4d": 0.13, "Al 3p": 0.16}}, "ground_state": {"method": "r²SCAN", "program": "our DFT code", "energy_above_hull_meV_per_atom": 5, "magnetic_order": "none"}, "notes_on_the_results": {"notes": ["Within 1.5 eV of the Fermi level the density of states, per eV and atom and averaged over about 0.1 eV, is highest (0.44) at the lower end of that range. Within 1.5 eV of the Fermi level it is lowest (0.22) at the Fermi level."]}, "run_times": {"this_property": ["Our DFT code, r²SCAN single point with density of states (50 atoms, 6×6×6 k-mesh, 11×11×11 k-mesh for the density of states): 24 min on 16 vCPUs (Intel Xeon)."]}}